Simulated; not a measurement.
{"material": "P4/nmm ZrSiS(001) on F-43m ScPdSb(110)", "family": "metals on semiconductors and insulators", "design": {"substrate": "ScPdSb", "film": "ZrSiS", "fit": 1}, "method": "One abrupt interface between two stoichiometric slabs in vacuum, at 0 K, with the film strained to the substrate. Indices are on the axes of each space group's standard setting. Each crystal was relaxed beforehand in r²SCAN+rVV10 in VASP. The learned potential PET-MAD ranked its faces and endings, and with D3 chose the arrangement, and but for magnetic metals and some other magnets set the film's thinning and inner displacements and each slab's far face, which DFT holds as they are. r²SCAN+rVV10 in our DFT code (PAW, 480 eV, dipole correction) relaxed up to 6 Å on each side of the interface, and the same atoms of each slab alone, for up to three pairs of endings. The values are those of the pair with the highest work of separation less the cost of its two cuts, which is the potential's less what the bare slabs gain in DFT. Band edges are those of the unstrained bulk crystals in HSE06, plus any spin–orbit shift from r²SCAN in VASP, lined up by the atoms' potentials in each slab's middle, and followed to the interface along any field there.", "check_against_measurements": {"summary": "The barriers were compared with published measurements on 249 pairs, whatever face was measured and with a pair's two barriers related by its measured gap, and were 0.45 eV off for electrons and 0.53 for holes (root mean square), with the largest misses on wide gaps. Their differences between two substrates under one metal beat predicting none, though for electrons only narrowly without the gaps of over 5 eV, but those between two metals on one substrate didn't: they were 0.44 eV off against 0.38, though 70% of those measured at 0.2 eV or more had the right sign. The works were compared with those of 62 pairs, mostly from liquid drops on ceramics or glass and then raised by 28% (the median by which the solid metals' calculated surface energies exceed their liquids' measured surface tensions), and were 0.76 J/m² too high on average, most of all on nitrides, SiC and diamond, and their differences were worse than predicting none (1.04 against 0.54 J/m²). The dipole is unchecked. Where two metals' barriers were calculated to differ by 0.65 eV or more, the measured difference was typically a third of that, so a ranking of metals is the calculation's, and may not hold in real contacts. The 25 electron barriers that were calculated at 0.6 eV or less, with 1.5 eV or more for holes, were 0.5 eV too low on average. About a fifth of the library was added after this comparison: most of its magnets, ordered alloys and semimetals, every crystal of over 24 atoms, and those with Pr, Nd or a noble gas. Eleven electron barriers with those metals, seven of them Cr's, were then 0.77 eV off, or 0.43 without Cr on BN, which was 2.2 eV too low. Three more were stopped unfinished.", "properties": {"electron barrier": {"bar": "missed, with an error in a change of substrate of 0.63 eV, against a bar of 0.40 and 1.31 for predicting no change", "least_change_taken_as_resolved": "0.65 eV"}, "hole barrier": {"bar": "missed, with an error in a change of substrate of 0.80 eV, against a bar of 0.40 and 1.71 for predicting no change", "least_change_taken_as_resolved": "0.8 eV"}}, "failed": {"a barrier's change between two metals on one substrate": "an error of 0.44 eV, against a bar of 0.40 and 0.38 for predicting no change", "work of separation": "an error in a change of 1.04 J/m², against a bar of 0.45 and 0.54 for predicting no change"}}, "known_limit": "Against measurements of liquid metals on crystals with a gap, this method's works of separation did worse than predicting no change. They are those of ideal, clean faces, and can be many times the measured ones, above all on diamond, SiC and nitrides. Our DFT code often warns that a k-mesh, which is shifted off Γ, lacks the crystal's symmetry. For 107 bulk crystals with that warning, the HSE06 gaps were within 0.1 eV of VASP's. Its effect on the slabs is untested.", "warnings": ["Nothing tests how far the two crystals would react in time, or whether this interface could be grown. Other faces, endings or oxygen contents can give very different values."], "caution": "Some of these results are doubtful; see the notes after them.", "substrate": {"formula": "ScPdSb", "space_group": "F-43m", "lattice_lengths_A": [6.328, 6.328, 6.328], "face": "(110)", "cells_in_the_ending": 1, "outer_planes_before_relaxing": "ScPdSb, ScPdSb at 2.2 Å", "on_the_relaxed_bare_face": "each element's outermost atom lies at a depth of 0.0 Å for Sb, 0.3 Å for Sc and 0.3 Å for Pd", "hse06_gap_eV": 0.4, "r2scan_rvv10_gap_without_spin_orbit_coupling_eV": 0.33, "spin_orbit_coupling_included": true, "bare_ionisation_energy_eV": 3.98, "bare_electron_affinity_eV": 3.58}, "film": {"formula": "ZrSiS", "space_group": "P4/nmm", "lattice_lengths_A": [3.544, 3.544, 8.116], "face": "(001)", "cells_in_the_ending": 1, "outer_planes_before_relaxing": "S, Zr at 0.9 Å", "on_the_relaxed_bare_face": "each element's outermost atom lies at a depth of 0.0 Å for S, 1.0 Å for Zr and 3.1 Å for Si", "note": "The lattice lengths are the unstrained crystal's, and the bare levels the strained film's.", "bare_work_function_eV": 4.83}, "fit": "9 cells of ZrSiS(001) on 4 of ScPdSb(110), with [130] along [1-1-1], in 113.3 Å² and 228 atoms; the film is strained by +3.1% and −2.8% in the plane and +0.1% along its normal", "values": {"electron_barrier_eV": 0.57, "hole_barrier_eV": -0.17, "work_of_separation_J_per_m2": 0.98, "shortest_distance_across_A": 2.49, "interface_dipole_eV": 0.68}, "standard_errors": {"electron_barrier_eV": 0.2, "hole_barrier_eV": 0.2, "interface_dipole_eV": 0.2}, "definitions": {"electron_barrier_eV": "The substrate's conduction edge less the Fermi level.", "hole_barrier_eV": "The Fermi level less the substrate's valence edge.", "work_of_separation_J_per_m2": "The energy to part the interface into two relaxed slabs, with the film still strained.", "shortest_distance_across_A": "The shortest distance between an atom of the substrate and one of the film.", "interface_dipole_eV": "How far joining raises the film's levels against the substrate's, from where a common vacuum level puts them.", "standard_errors": "Rough allowances for tied endings, a field in a slab, charge in r²SCAN's bands or a semimetal's gap on the k-mesh. They aren't statistical, and leave out the method's own error."}, "search": ["the learned potential PET-MAD, with D3's dispersion, relaxed 32 placings, and has a work of separation of 1.07 J/m² for this one", "ScPdSb ends, before relaxing and in one cell of its face, in ScPdSb, ScPdSb at 2.2 Å", "ZrSiS ends, before relaxing and in one cell of its face, in S, Zr at 0.9 Å"], "other_endings": [], "bonding": "shortest distance across 2.49 Å (S–Pd, the film's atom first); contacts within 1.17 times their covalent radii and 0.7 Å of both atoms' shortest: S–Pd 2.6 per nm² at 2.49–2.66 Å, S–Sc 4.4 per nm² at 2.51–2.79 Å, Zr–Sb 2.6 per nm² at 3.47–3.66 Å, Zr–Pd 0.9 per nm² at 3.60 Å", "structure": {"cell_A": [[8.949, 6.328, 0.0], [-8.949, 6.328, 0.0], [0.0, 0.0, 50.4]], "symbols": "Sc Pd Sb Sc Pd Sb Sc Pd Sb Sc Pd Sb Sc Pd Sb Sc Pd Sb Sc Pd Sb Sc Pd Sb Sc Pd Sb Sc Pd Sb Sc Pd Sb Sc Pd Sb Sc Pd Sb Sc Pd Sb Sc Pd Sb Sc Pd Sb Sc Pd Sb Sc Pd Sb Sc Pd Sb Sc Pd Sb Sc Pd Sb Sc Pd Sb Sc Pd Sb Sc Pd Sb Sc Pd Sb Sc Pd Sb Sc Pd Sb Sc Pd Sb Sc Pd Sb Sc Pd Sb Sc Pd Sb Sc Pd Sb Sc Pd Sb Sc Pd Sb Sc Pd Sb Sc Pd Sb Sc Pd Sb Sc Pd Sb Sc Pd Sb Sc Pd Sb S Zr Si Si Zr S S Zr Si Si Zr S S Zr Si Si Zr S S Zr Si Si Zr S S Zr Si Si Zr S S Zr Si Si Zr S S Zr Si Si Zr S S Zr Si Si Zr S S Zr Si Si Zr S S Zr Si Si Zr S S Zr Si Si Zr S S Zr Si Si Zr S S Zr Si Si Zr S S Zr Si Si Zr S S Zr Si Si Zr S S Zr Si Si Zr S S Zr Si Si Zr S S Zr Si Si Zr S", "substrate_atoms": 120, "positions_from_the_learned_potential_A": [[-2.23, 9.43, 7.03], [-4.47, 7.83, 7.01], [-2.23, 6.23, 6.74], [-4.47, 6.32, 9.1], [-2.24, 11.07, 9.16], [4.48, 3.17, 9.13], [-2.24, 9.49, 11.37], [-4.47, 7.91, 11.37], [-2.24, 6.33, 11.37], [-4.47, 6.33, 13.61], [-2.24, 11.07, 13.61], [4.47, 3.16, 13.61], [-2.24, 9.49, 15.84], [-4.47, 7.91, 15.84], [-2.24, 6.33, 15.84], [-4.47, 6.33, 18.08], [6.71, 4.75, 18.08], [-4.47, 9.49, 18.08], [-2.24, 9.49, 20.32], [-4.47, 7.91, 20.32], [-2.24, 6.33, 20.32], [-4.48, 6.3, 22.52], [6.71, 4.77, 22.58], [4.48, 3.17, 22.52], [-2.25, 9.51, 24.8], [-4.48, 7.89, 24.69], [-2.24, 6.33, 24.79], [-4.5, 6.34, 26.96], [6.68, 4.78, 27.04], [-4.51, 9.41, 26.92], [2.24, 3.11, 7.03], [0.01, 1.5, 7.01], [-6.7, 6.23, 6.74], [0.0, 12.65, 9.1], [2.24, 4.74, 9.16], [0.0, 3.17, 9.13], [2.24, 3.16, 11.37], [0.0, 1.58, 11.37], [-6.71, 6.33, 11.37], [-8.95, 6.33, 13.61], [2.24, 4.75, 13.61], [-0.0, 3.16, 13.61], [2.24, 3.16, 15.84], [-0.0, 1.58, 15.84], [-6.71, 6.33, 15.84], [-0.0, 0.0, 18.08], [2.24, 4.75, 18.08], [0.0, 3.16, 18.08], [2.24, 3.16, 20.32], [0.0, 1.58, 20.32], [-6.71, 6.33, 20.32], [-0.0, 12.64, 22.54], [2.24, 4.76, 22.55], [-0.0, 3.17, 22.52], [2.26, 3.18, 24.73], [0.01, 1.57, 24.71], [-6.73, 6.35, 24.8], [0.06, 0.19, 27.15], [2.32, 4.8, 26.98], [0.04, 3.28, 26.79], [2.24, 9.43, 7.03], [0.01, 7.83, 7.01], [2.25, 6.23, 6.74], [0.0, 6.32, 9.1], [2.24, 11.07, 9.16], [0.0, 9.5, 9.13], [2.24, 9.49, 11.37], [-0.0, 7.91, 11.37], [2.24, 6.33, 11.37], [0.0, 6.33, 13.61], [2.24, 11.07, 13.61], [-0.0, 9.49, 13.61], [2.24, 9.49, 15.84], [0.0, 7.91, 15.84], [2.24, 6.33, 15.84], [-0.0, 6.33, 18.08], [-6.71, 4.75, 18.08], [0.0, 9.49, 18.08], [2.24, 9.49, 20.32], [0.0, 7.91, 20.32], [2.24, 6.33, 20.32], [0.0, 6.31, 22.53], [2.23, 11.07, 22.56], [-0.01, 9.49, 22.54], [2.2, 9.5, 24.8], [-0.01, 7.89, 24.73], [2.25, 6.34, 24.8], [0.02, 6.35, 26.96], [2.13, 11.12, 26.97], [-0.07, 9.46, 26.94], [-2.23, 3.11, 7.03], [4.48, 7.83, 7.01], [6.72, 6.23, 6.74], [4.48, 6.32, 9.1], [-2.24, 4.74, 9.16], [-4.47, 3.17, 9.13], [-2.24, 3.16, 11.37], [4.47, 7.91, 11.37], [6.71, 6.33, 11.37], [4.47, 6.33, 13.61], [-2.24, 4.75, 13.61], [4.47, 9.49, 13.61], [-2.24, 3.16, 15.84], [4.47, 7.91, 15.84], [6.71, 6.33, 15.84], [4.47, 6.33, 18.08], [-2.24, 4.75, 18.08], [-4.47, 3.16, 18.08], [-2.24, 3.16, 20.32], [4.47, 7.91, 20.32], [6.71, 6.33, 20.32], [4.49, 6.33, 22.56], [-2.25, 4.74, 22.55], [4.46, 9.48, 22.55], [-2.24, 3.18, 24.76], [4.48, 7.9, 24.77], [6.73, 6.34, 24.85], [4.52, 6.37, 27.04], [-2.22, 4.82, 27.0], [-4.5, 3.27, 26.89], [2.58, 7.0, 43.66], [3.08, 4.54, 42.71], [4.07, 5.95, 40.53], [1.58, 5.6, 40.56], [2.58, 7.0, 38.39], [3.07, 4.54, 37.5], [2.58, 7.0, 35.52], [3.08, 4.54, 34.63], [4.07, 5.94, 32.46], [1.58, 5.59, 32.49], [2.58, 7.03, 30.36], [3.02, 4.65, 29.36], [0.59, 4.19, 43.66], [1.09, 1.73, 42.71], [2.08, 3.13, 40.53], [-0.4, 2.78, 40.56], [0.59, 4.19, 38.39], [1.09, 1.73, 37.5], [0.59, 4.19, 35.52], [1.09, 1.73, 34.63], [2.08, 3.13, 32.45], [-0.4, 2.78, 32.49], [0.59, 4.16, 30.3], [1.1, 1.6, 29.32], [-1.4, 1.38, 43.66], [-0.9, 11.57, 42.71], [0.09, 0.32, 40.53], [6.56, 6.3, 40.56], [-1.4, 1.37, 38.39], [-0.9, 11.57, 37.5], [-1.4, 1.38, 35.52], [-0.9, 11.57, 34.63], [0.09, 0.32, 32.46], [6.55, 6.3, 32.47], [-1.4, 1.41, 30.35], [-0.99, 11.69, 29.28], [-0.41, 9.11, 43.66], [0.09, 6.65, 42.71], [1.09, 8.05, 40.53], [-1.4, 7.7, 40.56], [-0.4, 9.11, 38.39], [0.09, 6.65, 37.5], [-0.4, 9.11, 35.52], [0.09, 6.65, 34.63], [1.08, 8.06, 32.47], [-1.39, 7.71, 32.49], [-0.39, 9.11, 30.28], [0.11, 6.62, 29.44], [-2.39, 6.3, 43.66], [-1.9, 3.84, 42.71], [-0.9, 5.24, 40.53], [-3.39, 4.89, 40.56], [-2.39, 6.3, 38.39], [-1.9, 3.84, 37.5], [-2.39, 6.3, 35.52], [-1.9, 3.84, 34.63], [-0.9, 5.24, 32.46], [-3.4, 4.89, 32.48], [-2.39, 6.3, 30.35], [-1.93, 3.9, 29.37], [-4.38, 3.49, 43.66], [5.06, 7.35, 42.71], [-2.89, 2.43, 40.53], [3.57, 8.41, 40.56], [-4.38, 3.48, 38.39], [5.06, 7.35, 37.5], [-4.38, 3.48, 35.52], [5.06, 7.35, 34.63], [-2.9, 2.44, 32.46], [3.58, 8.42, 32.49], [-4.39, 3.48, 30.29], [5.07, 7.29, 29.37], [5.56, 4.89, 43.66], [-2.89, 8.76, 42.71], [-1.9, 10.16, 40.53], [4.57, 3.49, 40.56], [5.56, 4.89, 38.39], [-2.89, 8.76, 37.5], [5.56, 4.89, 35.52], [-2.89, 8.76, 34.63], [-1.89, 10.16, 32.45], [4.56, 3.48, 32.48], [5.56, 4.86, 30.32], [-2.82, 8.7, 29.46], [-5.38, 8.41, 43.66], [-4.88, 5.95, 42.71], [-3.89, 7.35, 40.53], [-6.37, 7.0, 40.56], [-5.38, 8.41, 38.39], [-4.88, 5.95, 37.5], [-5.38, 8.41, 35.52], [-4.88, 5.95, 34.63], [-3.89, 7.36, 32.46], [-6.37, 7.0, 32.47], [-5.35, 8.44, 30.28], [-4.9, 5.99, 29.41], [-7.37, 5.6, 43.66], [2.08, 9.46, 42.71], [-5.87, 4.54, 40.53], [0.59, 10.52, 40.56], [-7.37, 5.59, 38.39], [2.08, 9.46, 37.5], [-7.36, 5.59, 35.52], [2.08, 9.46, 34.63], [-5.87, 4.54, 32.46], [0.58, 10.52, 32.48], [-7.37, 5.57, 30.33], [2.1, 9.48, 29.4]], "relaxed_positions_A": [[-2.23, 9.43, 7.03], [-4.47, 7.83, 7.01], [-2.23, 6.23, 6.74], [-4.47, 6.32, 9.1], [-2.24, 11.07, 9.16], [4.48, 3.17, 9.13], [-2.24, 9.49, 11.37], [-4.47, 7.91, 11.37], [-2.24, 6.33, 11.37], [-4.47, 6.33, 13.61], [-2.24, 11.07, 13.61], [4.47, 3.16, 13.61], [-2.24, 9.49, 15.84], [-4.47, 7.91, 15.84], [-2.24, 6.33, 15.84], [-4.47, 6.33, 18.08], [6.71, 4.75, 18.08], [-4.47, 9.49, 18.08], [-2.24, 9.49, 20.32], [-4.47, 7.91, 20.32], [-2.24, 6.33, 20.32], [-4.48, 6.3, 22.54], [6.71, 4.77, 22.57], [4.49, 3.18, 22.52], [-2.24, 9.52, 24.83], [-4.46, 7.88, 24.69], [-2.23, 6.33, 24.81], [-4.5, 6.34, 26.95], [6.66, 4.82, 27.05], [-4.51, 9.44, 26.91], [2.24, 3.11, 7.03], [0.01, 1.5, 7.01], [-6.7, 6.23, 6.74], [0.0, 12.65, 9.1], [2.24, 4.74, 9.16], [0.0, 3.17, 9.13], [2.24, 3.16, 11.37], [0.0, 1.58, 11.37], [-6.71, 6.33, 11.37], [-8.95, 6.33, 13.61], [2.24, 4.75, 13.61], [0.0, 3.16, 13.61], [2.24, 3.16, 15.84], [0.0, 1.58, 15.84], [-6.71, 6.33, 15.84], [0.0, 0.0, 18.08], [2.24, 4.75, 18.08], [0.0, 3.16, 18.08], [2.24, 3.16, 20.32], [0.0, 1.58, 20.32], [-6.71, 6.33, 20.32], [-0.0, 12.65, 22.55], [2.25, 4.76, 22.55], [0.0, 3.17, 22.53], [2.27, 3.21, 24.77], [0.01, 1.56, 24.71], [-6.72, 6.38, 24.78], [0.06, 0.18, 27.14], [2.31, 4.87, 27.04], [0.04, 3.3, 26.79], [2.24, 9.43, 7.03], [0.01, 7.83, 7.01], [2.25, 6.23, 6.74], [0.0, 6.32, 9.1], [2.24, 11.07, 9.16], [0.0, 9.5, 9.13], [2.24, 9.49, 11.37], [0.0, 7.91, 11.37], [2.24, 6.33, 11.37], [0.0, 6.33, 13.61], [2.24, 11.07, 13.61], [0.0, 9.49, 13.61], [2.24, 9.49, 15.84], [0.0, 7.91, 15.84], [2.24, 6.33, 15.84], [0.0, 6.33, 18.08], [-6.71, 4.75, 18.08], [0.0, 9.49, 18.08], [2.24, 9.49, 20.32], [0.0, 7.91, 20.32], [2.24, 6.33, 20.32], [0.0, 6.31, 22.54], [2.23, 11.08, 22.56], [-0.01, 9.5, 22.53], [2.21, 9.5, 24.8], [-0.01, 7.87, 24.69], [2.25, 6.35, 24.8], [0.02, 6.4, 26.98], [2.14, 11.13, 26.91], [-0.07, 9.46, 26.93], [-2.23, 3.11, 7.03], [4.48, 7.83, 7.01], [6.72, 6.23, 6.74], [4.48, 6.32, 9.1], [-2.24, 4.74, 9.16], [-4.47, 3.17, 9.13], [-2.24, 3.16, 11.37], [4.47, 7.91, 11.37], [6.71, 6.33, 11.37], [4.47, 6.33, 13.61], [-2.24, 4.75, 13.61], [4.47, 9.49, 13.61], [-2.24, 3.16, 15.84], [4.47, 7.91, 15.84], [6.71, 6.33, 15.84], [4.47, 6.33, 18.08], [-2.24, 4.75, 18.08], [-4.47, 3.16, 18.08], [-2.24, 3.16, 20.32], [4.47, 7.91, 20.32], [6.71, 6.33, 20.32], [4.49, 6.32, 22.56], [-2.24, 4.75, 22.56], [4.47, 9.5, 22.54], [-2.24, 3.18, 24.8], [4.49, 7.88, 24.72], [6.74, 6.35, 24.84], [4.52, 6.45, 27.05], [-2.22, 4.82, 27.05], [-4.52, 3.26, 26.88], [2.57, 6.99, 43.73], [3.07, 4.53, 42.78], [4.06, 5.93, 40.61], [1.57, 5.58, 40.63], [2.57, 6.98, 38.46], [3.06, 4.52, 37.58], [2.57, 6.98, 35.59], [3.07, 4.52, 34.71], [4.06, 5.93, 32.52], [1.57, 5.57, 32.54], [2.56, 7.0, 30.41], [3.0, 4.61, 29.42], [0.58, 4.17, 43.73], [1.08, 1.71, 42.78], [2.07, 3.12, 40.61], [-0.41, 2.77, 40.63], [0.58, 4.17, 38.46], [1.08, 1.71, 37.58], [0.58, 4.17, 35.59], [1.08, 1.71, 34.71], [2.07, 3.11, 32.49], [-0.41, 2.76, 32.54], [0.57, 4.15, 30.35], [1.1, 1.57, 29.33], [-1.41, 1.36, 43.73], [-0.91, 11.56, 42.78], [0.08, 0.3, 40.61], [6.55, 6.28, 40.63], [-1.41, 1.36, 38.46], [-0.91, 11.55, 37.58], [-1.41, 1.36, 35.59], [-0.91, 11.55, 34.71], [0.09, 0.3, 32.51], [6.55, 6.28, 32.53], [-1.42, 1.38, 30.39], [-0.99, 11.65, 29.31], [-0.42, 9.1, 43.73], [0.08, 6.64, 42.78], [1.08, 8.04, 40.61], [-1.41, 7.69, 40.63], [-0.41, 9.09, 38.46], [0.08, 6.63, 37.58], [-0.41, 9.09, 35.59], [0.08, 6.63, 34.71], [1.08, 8.04, 32.52], [-1.39, 7.69, 32.55], [-0.4, 9.08, 30.36], [0.09, 6.61, 29.48], [-2.4, 6.28, 43.73], [-1.91, 3.82, 42.78], [-0.91, 5.23, 40.61], [-3.4, 4.88, 40.63], [-2.4, 6.28, 38.46], [-1.91, 3.82, 37.58], [-2.4, 6.28, 35.59], [-1.91, 3.82, 34.71], [-0.91, 5.22, 32.52], [-3.41, 4.87, 32.54], [-2.4, 6.28, 30.39], [-1.95, 3.89, 29.41], [-4.39, 3.47, 43.73], [5.05, 7.34, 42.78], [-2.9, 2.41, 40.61], [3.56, 8.39, 40.63], [-4.39, 3.47, 38.46], [5.05, 7.34, 37.58], [-4.39, 3.47, 35.59], [5.05, 7.34, 34.71], [-2.9, 2.42, 32.51], [3.57, 8.39, 32.55], [-4.41, 3.46, 30.35], [5.06, 7.27, 29.42], [5.55, 4.88, 43.73], [-2.9, 8.74, 42.78], [-1.91, 10.15, 40.61], [4.56, 3.47, 40.63], [5.55, 4.87, 38.46], [-2.9, 8.74, 37.58], [5.55, 4.88, 35.59], [-2.9, 8.74, 34.71], [-1.9, 10.15, 32.51], [4.55, 3.47, 32.54], [5.56, 4.85, 30.38], [-2.82, 8.69, 29.51], [-5.39, 8.39, 43.73], [-4.89, 5.93, 42.78], [-3.9, 7.34, 40.61], [-6.38, 6.99, 40.63], [-5.39, 8.39, 38.46], [-4.89, 5.93, 37.58], [-5.39, 8.39, 35.59], [-4.89, 5.93, 34.71], [-3.9, 7.34, 32.52], [-6.38, 6.99, 32.52], [-5.36, 8.4, 30.32], [-4.89, 5.97, 29.43], [-7.38, 5.58, 43.73], [2.07, 9.45, 42.78], [-5.88, 4.52, 40.61], [0.58, 10.5, 40.63], [-7.37, 5.58, 38.46], [2.07, 9.45, 37.58], [-7.37, 5.58, 35.59], [2.07, 9.45, 34.71], [-5.88, 4.52, 32.52], [0.58, 10.5, 32.54], [-7.37, 5.55, 30.39], [2.09, 9.44, 29.48]], "largest_force_eV_per_A": 0.022}, "notes_on_the_results": {"warnings": ["The Fermi level has reached r²SCAN's own valence band, whose carriers hold it back, so the barriers are less sure. The edges are read just behind the relaxed atoms.", "A negative barrier's size isn't reliable, since the edges were corrected after the charge had settled, and the k-mesh misses the band's extremum. It means that there is little or no barrier, and that the other is about the gap.", "ZrSiS has few states at its Fermi level, which its faces, strain or doping can therefore move, and it's calculated without spin–orbit coupling."]}, "run_times": ["structure search with the learned potential PET-MAD and D3 (228 atoms): 189 s on 16 vCPUs (Intel Xeon).", "r²SCAN+rVV10 potentials and edges of a bulk crystal in our DFT code (3 atoms): 10 s on 16 vCPUs (Intel Xeon).", "HSE06 band edges of a bulk crystal in our DFT code (3 atoms): 9 s on 16 vCPUs (AMD EPYC).", "r²SCAN+rVV10 relaxation of a slab in our DFT code, 3 runs (108 to 228 atoms): 78 to 707 s each on 16 vCPUs (AMD EPYC).", "r²SCAN+rVV10 single point of a slab in our DFT code (228 atoms): 1,073 s on 60 vCPUs (Intel Xeon).", "r²SCAN+rVV10 single point of a slab in our DFT code, 2 runs (108 to 120 atoms): 123 to 428 s each on 16 vCPUs (AMD EPYC)."]}